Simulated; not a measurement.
{"formula": "CsPaOBr4", "space_group": "C2/m", "property": "Bader charges", "method": {"name": "r²SCAN+rVV10, with Bader's analysis of the density", "program": "our DFT code", "known_error": "In our tests on over 100 crystals, our DFT code's and VASP's mean charges of an element differed by 0.01 e in the median, and by about 0.3 e at most, in perchlorates, where our DFT code's match a calculation with all the electrons."}, "notes": ["A Bader charge is not an oxidation state: in a salt it's usually smaller, and in an alloy it also counts how the atoms share the space.", "Our own script averages the atoms' charges, and gives any maximum of the density on a bond between two like atoms of a non-metal or metalloid to those atoms.", "The values leave out spin–orbit coupling.", "The remaining notes are on the crystal's structure and ground state.", "Few compounds of Pa have been made, so a missing competing phase is likelier than usual.", "Where empty 5f levels set the gap, that in r²SCAN+rVV10 can be far narrower than a hybrid functional's, and we haven't tested it against measurement.", "With spin–orbit coupling a gap in r²SCAN+rVV10 is usually too narrow, so it needn't be nearer the real one than the gap without."], "caution": "The crystal's structure or ground state is in some doubt; see the notes after the results.", "values": {"mean_charges_e": {"Cs": 0.84, "Pa": 2.7, "O": -1.14, "Br": -0.6}, "mean_basin_volumes_Å3": {"Cs": 36.9, "Pa": 18.0, "O": 16.7, "Br": 38.6}}, "structure": {"cell": {"a": 13.282, "b": 4.17, "c": 8.688, "beta": 110.07}, "sites": [["Cs", "2a", 0, 0, 0], ["Pa", "2d", 0, 0.5, 0.5], ["O", "2c", 0, 0, 0.5], ["Br", "4i", 0.3432, 0, 0.1914], ["Br", "4i", 0.3527, 0, 0.658]], "relaxed_in": "r²SCAN+rVV10", "starting_structure": "a guess, made by putting other elements into another crystal's structure, and relaxing or resizing it with learned potentials"}, "ground_state": {"method": "r²SCAN+rVV10", "program": "our DFT code", "energy_above_hull_meV_per_atom": 2, "magnetic_order": "none"}, "notes_on_the_results": {"notes": ["The remaining notes are on the crystal's structure and ground state.", "The crystal's strongest bonds, judged by their lengths, formed layers before its relaxation, and now form a three-dimensional network."]}, "run_times": {"this_property": ["Our DFT code, r²SCAN+rVV10 single point with Bader charges (7 atoms, 200 k-points): 18 s on 4 vCPUs (AMD EPYC)."]}}